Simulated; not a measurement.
{"series": "Adsorption of the compounds SiX4 on bare CoSi₂(111), ending in a Si–Co–Si trilayer", "what_changes": "the ligands", "about": "These values are gathered from the members' own records, and the series may have further members that aren't given here. A pair of members is compared in the methods that have both. The methods disagree on it if two put it in opposite orders, each by more than any stated margin, and it's otherwise too close to tell if one is within that margin. Signs are counted likewise. A percentage is null where the mean size is within the margin. Agreement between methods doesn't show that they're right.", "quantities": [{"quantity": "adsorption energy, in eV", "methods_and_checks": ["Plane-wave PAW DFT, with one adsorbate in a periodic slab's cell. A learned potential proposed the poses, r²SCAN+rVV10 relaxed the best, and the other functionals took its lowest structure, which they relaxed again on metals and left as it was elsewhere, so another form may be lower in them. Each value is for the lowest structure found in which the adsorbate stays whole, counted from the clean slab and the free adsorbate, and is negative for binding. A member that reacted in every start, or in effect in its lowest structure, is missing. Reactions weren't searched for and no barrier was calculated, so a member with no remark on a lower product may be only metastable too. Members can also differ in their cell, as each one's coverage shows, and unlike surfaces in their slab's thickness and in how fully they're ended."], "members": [{"member": "SiH4", "note": "0.9 per nm²; no bond to the surface; the search also met a lower product of a reaction, at -1.72 eV in r²SCAN+rVV10; its class is unchecked against measurements", "r²SCAN+rVV10": -0.2, "rev-vdW-DF2": -0.2, "vdW-DF2": -0.19}, {"member": "SiF4", "note": "0.9 per nm²; no bond to the surface; the search also met a lower product of a reaction, at -0.83 eV in r²SCAN+rVV10; its class is unchecked against measurements", "r²SCAN+rVV10": -0.25, "rev-vdW-DF2": -0.2, "vdW-DF2": -0.22}, {"member": "SiCl4", "note": "0.9 per nm²; no bond to the surface; the search also met a lower product of a reaction, at -1.46 eV in r²SCAN+rVV10; its class is unchecked against measurements", "r²SCAN+rVV10": -0.41, "rev-vdW-DF2": -0.38, "vdW-DF2": -0.38}, {"member": "SiBr4", "note": "0.9 per nm²; no bond to the surface; the search also met a lower product of a reaction, at -2.23 eV in r²SCAN+rVV10; its class is unchecked against measurements", "r²SCAN+rVV10": -0.51, "rev-vdW-DF2": -0.48, "vdW-DF2": -0.46}, {"member": "SiI4", "note": "0.9 per nm²; I bonded to the surface's Co at 2.71 Å; the search also met a lower product of a reaction, at -3.36 eV in r²SCAN+rVV10; its class is unchecked against measurements", "r²SCAN+rVV10": -1.63, "rev-vdW-DF2": -1.46}, {"member": "SiMe4", "note": "0.9 per nm²; no bond to the surface; its class is unchecked against measurements", "r²SCAN+rVV10": -0.38, "rev-vdW-DF2": -0.37, "vdW-DF2": -0.36}, {"member": "Si(OEt)4", "note": "0.9 per nm²; Si bonded to the surface's Co at 2.33 Å; its class is unchecked against measurements", "r²SCAN+rVV10": -1.71, "rev-vdW-DF2": -1.39}], "agreement": {"margin": 0.05, "all methods": {"on_each_member's_sign": {"agree": 7, "disagree": 0}, "on_each_pair's_order": {"agree": 18, "disagree": 1, "too_close_to_tell": 2}}, "rev-vdW-DF2 against r²SCAN+rVV10": {"on_each_member's_sign": {"agree": 7, "disagree": 0}, "on_each_pair's_order": {"agree": 18, "disagree": 1, "too_close_to_tell": 2}, "mean_difference": 0.0871, "mean_absolute_difference_as_percent_of_the_mean_size": 12.0, "mean_absolute_difference_in_changes_between_members_as_percent_of_their_mean_size": 17.5}, "vdW-DF2 against r²SCAN+rVV10": {"on_each_member's_sign": {"agree": 5, "disagree": 0}, "on_each_pair's_order": {"agree": 8, "disagree": 0, "too_close_to_tell": 2}, "mean_difference": 0.028, "mean_absolute_difference_as_percent_of_the_mean_size": 8.0, "mean_absolute_difference_in_changes_between_members_as_percent_of_their_mean_size": 11.5}}}]}